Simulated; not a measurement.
{"series": "Wet etching by water, helped by NH₃, with 3 further water molecules: Si–OSiH₃, with OH or OSiH₃ on the centre", "what_changes": "the number of OSiH₃ groups on the centre", "about": "These values are gathered from the members' own records, and the series may have further members that aren't given here. A pair of members is compared in the methods that have both. The methods disagree on it if two put it in opposite orders, each by more than any stated margin, and it's otherwise too close to tell if one is within that margin. Signs are counted likewise. A percentage is null where the mean size is within the margin. Agreement between methods doesn't show that they're right.", "quantities": [{"quantity": "the free-energy barrier at 25 °C, in kJ/mol, as the largest rise from the separate reactants, their complex or an intermediate", "methods_and_checks": ["Each cluster is a free molecule, whose name gives the bond that breaks after a dash, or as atoms 1 and 2 of its SMILES, and one step's rate isn't a film's etch rate. The functionals' values are def2-TZVPD single points by PySCF 2.15.1, in SMD water unless another continuum is named, on B3LYP-D4's structures, which a learned potential proposed, and with B3LYP-D4's vibrations. Any CCSD(T) is Psi4 1.11's DLPNO, with MP2's correction to the basis limit and ωB97M-V's solvation. The separate reactants are the cluster alone, and the etchant with its waters, each at 1 mol/L but for water, which is pure. Every method's barrier is along the path whose top is the lowest found by ωB97M-V, though it may start from a minimum beside that path, and every method's highest free energy is on that same path, which needn't be the lowest by the other methods. These calculations missed their check against measurements. ωB97M-V's barriers are 13 kJ/mol (17%) off on average for molecules in water, and order 49 of 53 clearly different pairs rightly, but its differences are about as far off as the measured ones are large. Against films' etch rates it's 27 kJ/mol (30%) off for Si, Ge and their compounds, and 44 (54%) too low for metals' oxides. It orders only 24 of 35 clear pairs of films rightly, and wrongly makes nitride faster than silica in dilute HF, and Ge slower than Si in H₂O₂.", "Water's own path also runs in such a bath, so a barrier above water's doesn't mean that this etchant slows the step."], "members": [{"member": "Si(OH)₃–OSiH₃", "note": "Associative.", "ωB97M-V": 62.6, "PBE0-D3(BJ)": 59.0, "r²SCAN-D4": 53.2, "LC-ωPBE-D3(BJ)": 64.7, "ωB97M-V in C-PCM": 68.3}, {"member": "Si(OSiH₃)(OH)₂–OSiH₃", "note": "Associative.", "ωB97M-V": 67.5, "PBE0-D3(BJ)": 64.7, "r²SCAN-D4": 58.0, "LC-ωPBE-D3(BJ)": 69.1, "ωB97M-V in C-PCM": 70.3}, {"member": "Si(OSiH₃)₂(OH)–OSiH₃", "note": "Associative.", "ωB97M-V": 58.6, "PBE0-D3(BJ)": 57.1, "r²SCAN-D4": 48.8, "LC-ωPBE-D3(BJ)": 59.0, "ωB97M-V in C-PCM": 62.6}, {"member": "Si(OSiH₃)₃–OSiH₃", "note": "Associative.", "ωB97M-V": 69.4, "PBE0-D3(BJ)": 71.7, "r²SCAN-D4": 67.5, "LC-ωPBE-D3(BJ)": 67.8, "ωB97M-V in C-PCM": 76.3}], "agreement": {"margin": 4.0, "all methods": {"on_each_member's_sign": {"agree": 4, "disagree": 0}, "on_each_pair's_order": {"agree": 2, "disagree": 0, "too_close_to_tell": 4}}, "PBE0-D3(BJ) against ωB97M-V": {"on_each_member's_sign": {"agree": 4, "disagree": 0}, "on_each_pair's_order": {"agree": 4, "disagree": 0, "too_close_to_tell": 2}, "mean_difference": -1.4, "mean_absolute_difference_as_percent_of_the_mean_size": 4.0, "mean_absolute_difference_in_changes_between_members_as_percent_of_their_mean_size": 50.9}, "r²SCAN-D4 against ωB97M-V": {"on_each_member's_sign": {"agree": 4, "disagree": 0}, "on_each_pair's_order": {"agree": 4, "disagree": 0, "too_close_to_tell": 2}, "mean_difference": -7.65, "mean_absolute_difference_as_percent_of_the_mean_size": 11.9, "mean_absolute_difference_in_changes_between_members_as_percent_of_their_mean_size": 63.8}, "LC-ωPBE-D3(BJ) against ωB97M-V": {"on_each_member's_sign": {"agree": 4, "disagree": 0}, "on_each_pair's_order": {"agree": 3, "disagree": 0, "too_close_to_tell": 3}, "mean_difference": 0.625, "mean_absolute_difference_as_percent_of_the_mean_size": 2.2, "mean_absolute_difference_in_changes_between_members_as_percent_of_their_mean_size": 33.0}, "ωB97M-V in C-PCM against ωB97M-V": {"on_each_member's_sign": {"agree": 4, "disagree": 0}, "on_each_pair's_order": {"agree": 3, "disagree": 0, "too_close_to_tell": 3}, "mean_difference": 4.85, "mean_absolute_difference_as_percent_of_the_mean_size": 7.5, "mean_absolute_difference_in_changes_between_members_as_percent_of_their_mean_size": 37.5}}}, {"quantity": "the path's highest free energy above the separate reactants at 25 °C, in kJ/mol", "methods_and_checks": ["Each cluster is a free molecule, whose name gives the bond that breaks after a dash, or as atoms 1 and 2 of its SMILES, and one step's rate isn't a film's etch rate. The functionals' values are def2-TZVPD single points by PySCF 2.15.1, in SMD water unless another continuum is named, on B3LYP-D4's structures, which a learned potential proposed, and with B3LYP-D4's vibrations. Any CCSD(T) is Psi4 1.11's DLPNO, with MP2's correction to the basis limit and ωB97M-V's solvation. The separate reactants are the cluster alone, and the etchant with its waters, each at 1 mol/L but for water, which is pure. Every method's barrier is along the path whose top is the lowest found by ωB97M-V, though it may start from a minimum beside that path, and every method's highest free energy is on that same path, which needn't be the lowest by the other methods. These calculations missed their check against measurements. ωB97M-V's barriers are 13 kJ/mol (17%) off on average for molecules in water, and order 49 of 53 clearly different pairs rightly, but its differences are about as far off as the measured ones are large. Against films' etch rates it's 27 kJ/mol (30%) off for Si, Ge and their compounds, and 44 (54%) too low for metals' oxides. It orders only 24 of 35 clear pairs of films rightly, and wrongly makes nitride faster than silica in dilute HF, and Ge slower than Si in H₂O₂.", "Water's own path also runs in such a bath, so a barrier above water's doesn't mean that this etchant slows the step."], "members": [{"member": "Si(OH)₃–OSiH₃", "ωB97M-V": 62.6, "PBE0-D3(BJ)": 59.0, "r²SCAN-D4": 53.2, "LC-ωPBE-D3(BJ)": 64.7, "ωB97M-V in C-PCM": 68.3}, {"member": "Si(OSiH₃)(OH)₂–OSiH₃", "ωB97M-V": 67.5, "PBE0-D3(BJ)": 64.7, "r²SCAN-D4": 57.4, "LC-ωPBE-D3(BJ)": 69.1, "ωB97M-V in C-PCM": 70.3}, {"member": "Si(OSiH₃)₂(OH)–OSiH₃", "ωB97M-V": 58.6, "PBE0-D3(BJ)": 57.1, "r²SCAN-D4": 48.8, "LC-ωPBE-D3(BJ)": 59.0, "ωB97M-V in C-PCM": 62.6}, {"member": "Si(OSiH₃)₃–OSiH₃", "ωB97M-V": 69.4, "PBE0-D3(BJ)": 71.7, "r²SCAN-D4": 67.5, "LC-ωPBE-D3(BJ)": 67.8, "ωB97M-V in C-PCM": 76.3}], "agreement": {"margin": 4.0, "all methods": {"on_each_member's_sign": {"agree": 4, "disagree": 0}, "on_each_pair's_order": {"agree": 2, "disagree": 0, "too_close_to_tell": 4}}, "PBE0-D3(BJ) against ωB97M-V": {"on_each_member's_sign": {"agree": 4, "disagree": 0}, "on_each_pair's_order": {"agree": 4, "disagree": 0, "too_close_to_tell": 2}, "mean_difference": -1.4, "mean_absolute_difference_as_percent_of_the_mean_size": 4.0, "mean_absolute_difference_in_changes_between_members_as_percent_of_their_mean_size": 50.9}, "r²SCAN-D4 against ωB97M-V": {"on_each_member's_sign": {"agree": 4, "disagree": 0}, "on_each_pair's_order": {"agree": 4, "disagree": 0, "too_close_to_tell": 2}, "mean_difference": -7.8, "mean_absolute_difference_as_percent_of_the_mean_size": 12.1, "mean_absolute_difference_in_changes_between_members_as_percent_of_their_mean_size": 67.0}, "LC-ωPBE-D3(BJ) against ωB97M-V": {"on_each_member's_sign": {"agree": 4, "disagree": 0}, "on_each_pair's_order": {"agree": 3, "disagree": 0, "too_close_to_tell": 3}, "mean_difference": 0.625, "mean_absolute_difference_as_percent_of_the_mean_size": 2.2, "mean_absolute_difference_in_changes_between_members_as_percent_of_their_mean_size": 33.0}, "ωB97M-V in C-PCM against ωB97M-V": {"on_each_member's_sign": {"agree": 4, "disagree": 0}, "on_each_pair's_order": {"agree": 3, "disagree": 0, "too_close_to_tell": 3}, "mean_difference": 4.85, "mean_absolute_difference_as_percent_of_the_mean_size": 7.5, "mean_absolute_difference_in_changes_between_members_as_percent_of_their_mean_size": 37.5}}}]}